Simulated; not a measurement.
{"formula": "FrSbO(OH)4", "space_group": "P-1", "property": "orbital make-up of the electronic states", "method": {"name": "r²SCAN, with Löwdin's projections of the states", "program": "our DFT code", "known_error": "In our tests on 61 crystals, our DFT code and VASP agreed within 0.05 eV on a centre and 1 point on a share nine times in ten, but another choice of orbitals often changes a share by 10 to 60% of itself, and typically moves a centre by 0.1 eV, or by 0.3 for an early metal's d and 0.7 for a metal's p."}, "notes": ["Our DFT code projects the states on free atoms' orbitals, made orthogonal by Löwdin's method, and our own script averages over energy, so counts and shares are approximate.", "A shell's centre is the mean energy of the middle 80% of its filled states, over all its element's atoms, and its marks are the means around their 10% and 90% points. Its count includes its share of the bonds, so a formally empty shell has one too.", "What a shell has below the lowest energy that is counted, as in the 2s bands of N, O and F, is left out, so its count can be short.", "Energies are from the valence-band top, and states are counted down to −12 eV, or −17 for Sb 5s. A shell may have gaps between its marks, so its centre is a mean and needn't be a level. Weight in a distant band can pull a mark far out, and the centre too.", "The shares of the highest filled and the lowest empty state are means over any states that are degenerate with them. Those within 0.3 eV can differ, since a flatter band nearby can outweigh that state.", "These states are calculated without spin–orbit coupling, which would split Sb 5p.", "The remaining notes are on the crystal's structure and ground state.", "Nearly all the compounds of Fr from which the hull is built are copies of like elements' compounds, so a missing competing phase is likelier than usual.", "The gap in r²SCAN is typically 20 to 30% too narrow, by our tests."], "caution": "Some of these results are doubtful; see the notes after them.", "structure": {"cell": {"a": 6.631, "b": 6.649, "c": 7.553, "alpha": 88.82, "beta": 109.73, "gamma": 113.04}, "sites": [["Fr", "2i", 0.1661, 0.0062, 0.2897], ["Sb", "2i", 0.4579, 0.6271, 0.139], ["O", "2i", 0.2196, 0.5472, 0.261], ["O", "2i", 0.2511, 0.7261, 0.9303], ["O", "2i", 0.3196, 0.3259, 0.9973], ["O", "2i", 0.3382, 0.4614, 0.6363], ["O", "2i", 0.3757, 0.0698, 0.7296], ["H", "2i", 0.0873, 0.6189, 0.8749], ["H", "2i", 0.2836, 0.5514, 0.6909], ["H", "2i", 0.2785, 0.5162, 0.3917], ["H", "2i", 0.3465, 0.9579, 0.8159]], "relaxed_in": "r²SCAN", "starting_structure": "a guess, made by putting other elements into another crystal's structure, with its cell estimated from like compounds, by learned potentials and a fit to DFT's volumes"}, "values": {"filled_shells": {"Sb 5s": {"electrons_per_atom": 0.7, "centre_eV": -7.97, "lower_mark_eV": -8.5, "upper_mark_eV": -5.2}, "Sb 5p": {"electrons_per_atom": 1.1, "centre_eV": -4.37, "lower_mark_eV": -6.1, "upper_mark_eV": -2.2}, "O 2p": {"electrons_per_atom": 5.1, "centre_eV": -2.18, "lower_mark_eV": -6.0, "upper_mark_eV": -0.3}, "H 1s": {"electrons_per_atom": 0.3, "centre_eV": -5.42, "lower_mark_eV": -7.3, "upper_mark_eV": -3.4}}, "shares_within_0.3_eV_of_the_valence_band_top_percent": {"O 2p": 96, "the rest": 3}, "shares_within_0.3_eV_of_the_conduction_band_bottom_percent": {"Sb 5s": 20, "O 2p": 20, "H 1s": 8, "the rest": 52}, "shares_of_the_highest_filled_state_percent": {"O 2p": 98, "the rest": 2}, "shares_of_the_lowest_empty_state_percent": {"Sb 5s": 19, "O 2p": 17, "H 1s": 8, "the rest": 56}}, "ground_state": {"method": "r²SCAN", "program": "our DFT code", "energy_above_hull_meV_per_atom": 0, "magnetic_order": "none"}, "notes_on_the_results": {"notes": ["The rest of the states lies in shells that aren't named, such as most elements' outer s, or in no orbital, as between the atoms. At the conduction-band bottom it is so large that the named shells are a poor description. Most metals' empty p shells aren't projected on, so their neighbours' counts and shares take in part of that weight."]}, "run_times": {"this_property": ["Our DFT code, r²SCAN single point with density of states (22 atoms, 80 k-points, 720-point k-mesh for the density of states): 97 s on 16 vCPUs (Intel Xeon)."]}}